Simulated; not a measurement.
{"material": "Fm-3m VH₂(111) on P6₃mc AlN(10-10)", "family": "metals on semiconductors and insulators", "design": {"substrate": "AlN", "film": "VH2", "fit": 1}, "method": "One abrupt interface between two stoichiometric slabs in vacuum, at 0 K, with the film strained to the substrate. Indices are on the axes of each space group's standard setting. Each crystal was relaxed beforehand in r²SCAN+rVV10 in VASP. The learned potential PET-MAD ranked its faces and endings, and with D3 chose the arrangement, and but for magnetic metals and some other magnets set the film's thinning and inner displacements and each slab's far face, which DFT holds as they are. r²SCAN+rVV10 in our DFT code (PAW, 480 eV, dipole correction) relaxed up to 6 Å on each side of the interface, and the same atoms of each slab alone, for up to three pairs of endings. The values are those of the pair with the highest work of separation less the cost of its two cuts, which is the potential's less what the bare slabs gain in DFT. Band edges are those of the unstrained bulk crystals in HSE06, plus any spin–orbit shift from r²SCAN in VASP, lined up by the atoms' potentials in each slab's middle, and followed to the interface along any field there.", "check_against_measurements": {"summary": "The barriers were compared with published measurements on 249 pairs, whatever face was measured and with a pair's two barriers related by its measured gap, and were 0.45 eV off for electrons and 0.53 for holes (root mean square), with the largest misses on wide gaps. Their differences between two substrates under one metal beat predicting none, though for electrons only narrowly without the gaps of over 5 eV, but those between two metals on one substrate didn't: they were 0.44 eV off against 0.38, though 70% of those measured at 0.2 eV or more had the right sign. The works were compared with those of 62 pairs, mostly from liquid drops on ceramics or glass and then raised by 28% (the median by which the solid metals' calculated surface energies exceed their liquids' measured surface tensions), and were 0.76 J/m² too high on average, most of all on nitrides, SiC and diamond, and their differences were worse than predicting none (1.04 against 0.54 J/m²). The dipole is unchecked. Where two metals' barriers were calculated to differ by 0.65 eV or more, the measured difference was typically a third of that, so a ranking of metals is the calculation's, and may not hold in real contacts. The 25 electron barriers that were calculated at 0.6 eV or less, with 1.5 eV or more for holes, were 0.5 eV too low on average. About a fifth of the library was added after this comparison: most of its magnets, ordered alloys and semimetals, every crystal of over 24 atoms, and those with Pr, Nd or a noble gas. Eleven electron barriers with those metals, seven of them Cr's, were then 0.77 eV off, or 0.43 without Cr on BN, which was 2.2 eV too low. Three more were stopped unfinished.", "properties": {"electron barrier": {"bar": "missed, with an error in a change of substrate of 0.63 eV, against a bar of 0.40 and 1.31 for predicting no change", "least_change_taken_as_resolved": "0.65 eV"}, "hole barrier": {"bar": "missed, with an error in a change of substrate of 0.80 eV, against a bar of 0.40 and 1.71 for predicting no change", "least_change_taken_as_resolved": "0.8 eV"}}, "failed": {"a barrier's change between two metals on one substrate": "an error of 0.44 eV, against a bar of 0.40 and 0.38 for predicting no change", "work of separation": "an error in a change of 1.04 J/m², against a bar of 0.45 and 0.54 for predicting no change"}}, "known_limit": "Against measurements of liquid metals on crystals with a gap, this method's works of separation did worse than predicting no change. They are those of ideal, clean faces, and can be many times the measured ones, above all on diamond, SiC and nitrides.", "warnings": ["VH₂ is taken to have no magnetic order, and so has no spin here, whether or not r²SCAN would give it a moment.", "Nothing tests how far the two crystals would react in time, or whether this interface could be grown. Other faces, endings or oxygen contents can give very different values."], "substrate": {"formula": "AlN", "space_group": "P6_3mc", "lattice_lengths_A": [3.102, 3.102, 4.972], "face": "(10-10)", "cells_in_the_ending": 1, "outer_planes_before_relaxing": "AlN, AlN at 0.9 Å, AlN at 2.7 Å", "on_the_relaxed_bare_face": "each element's outermost atom lies at a depth of 0.0 Å for N and 0.2 Å for Al", "hse06_gap_eV": 5.64, "r2scan_rvv10_gap_without_spin_orbit_coupling_eV": 4.88, "spin_orbit_coupling_included": false, "bare_ionisation_energy_eV": 6.85, "bare_electron_affinity_eV": 1.21}, "film": {"formula": "VH2", "space_group": "Fm-3m", "lattice_lengths_A": [4.182, 4.182, 4.182], "face": "(111)", "cells_in_the_ending": 1, "outer_planes_before_relaxing": "H, V at 0.6 Å, H at 1.2 Å, H at 2.4 Å", "on_the_relaxed_bare_face": "each element's outermost atom lies at a depth of 0.0 Å for H and 0.8 Å for V", "note": "The lattice lengths are the unstrained crystal's, and the bare levels the strained film's.", "bare_work_function_eV": 4.49}, "fit": "2 cells of VH₂(111) on 1 of AlN(10-10), with [10-1] along [1-210], in 15.4 Å² and 52 atoms; the film is strained by +4.9% and −2.9% in the plane and −0.5% along its normal", "values": {"electron_barrier_eV": 2.77, "hole_barrier_eV": 2.88, "work_of_separation_J_per_m2": 2.25, "shortest_distance_across_A": 2.02, "interface_dipole_eV": 0.52}, "standard_errors": {}, "definitions": {"electron_barrier_eV": "The substrate's conduction edge less the Fermi level.", "hole_barrier_eV": "The Fermi level less the substrate's valence edge.", "work_of_separation_J_per_m2": "The energy to part the interface into two relaxed slabs, with the film still strained.", "shortest_distance_across_A": "The shortest distance between an atom of the substrate and one of the film.", "interface_dipole_eV": "How far joining raises the film's levels against the substrate's, from where a common vacuum level puts them."}, "search": ["the learned potential PET-MAD, with D3's dispersion, relaxed 32 placings, and has a work of separation of 2.54 J/m² for this one", "AlN ends, before relaxing and in one cell of its face, in AlN, AlN at 0.9 Å, AlN at 2.7 Å", "VH₂ ends, before relaxing and in one cell of its face, in H, V at 0.6 Å, H at 1.2 Å, H at 2.4 Å"], "other_endings": [], "bonding": "shortest distance across 2.02 Å (H–Al, the film's atom first); contacts within 1.17 times their covalent radii and 0.7 Å of both atoms' shortest: V–N 6.5 per nm² at 2.11 Å", "structure": {"cell_A": [[3.102, 0.0, 0.0], [0.0, 4.972, 0.0], [0.0, 0.0, 40.32]], "symbols": "Al N Al N Al N Al N Al N Al N Al N Al N Al N Al N Al N Al N Al N Al N H V H H V H H V H H V H H V H H V H H V H H V H", "substrate_atoms": 28, "positions_from_the_learned_potential_A": [[3.1, 4.84, 6.86], [3.1, 3.09, 6.67], [1.55, 2.5, 7.43], [1.55, 0.6, 7.5], [1.55, 4.95, 9.34], [1.55, 3.06, 9.31], [3.1, 2.49, 10.19], [3.1, 0.59, 10.19], [3.1, 4.96, 11.99], [3.1, 3.07, 11.99], [1.55, 2.48, 12.88], [1.55, 0.58, 12.88], [1.55, 4.96, 14.67], [1.55, 3.07, 14.67], [0.0, 2.48, 15.57], [0.0, 0.58, 15.57], [3.1, 4.96, 17.36], [3.1, 3.07, 17.36], [1.55, 2.48, 18.25], [1.55, 0.58, 18.25], [1.55, 4.97, 20.04], [1.55, 3.07, 20.05], [0.0, 2.47, 20.91], [0.0, 0.58, 20.94], [0.0, 0.0, 22.73], [0.0, 3.09, 22.72], [1.55, 2.44, 23.53], [1.55, 0.6, 23.58], [1.56, 2.33, 33.65], [1.56, 0.67, 32.89], [0.0, 1.44, 32.37], [1.56, 0.66, 31.14], [0.01, 1.44, 30.54], [1.56, 2.23, 29.96], [0.0, 1.45, 28.74], [1.55, 2.23, 28.17], [1.55, 0.55, 27.56], [1.55, 2.22, 26.41], [1.55, 0.56, 25.66], [0.0, 1.44, 25.23], [0.01, 4.82, 33.65], [0.01, 3.15, 32.89], [1.55, 3.93, 32.37], [0.01, 3.15, 31.14], [1.56, 3.93, 30.54], [0.01, 4.72, 29.96], [1.55, 3.94, 28.74], [0.0, 4.75, 28.14], [0.0, 3.03, 27.64], [0.0, 4.78, 26.32], [3.1, 3.05, 25.88], [1.55, 3.72, 25.12]], "relaxed_positions_A": [[3.1, 4.84, 6.86], [3.1, 3.09, 6.67], [1.55, 2.5, 7.43], [1.55, 0.6, 7.5], [1.55, 4.95, 9.34], [1.55, 3.06, 9.31], [3.1, 2.49, 10.19], [3.1, 0.59, 10.19], [3.1, 4.96, 11.99], [3.1, 3.07, 11.99], [1.55, 2.48, 12.88], [1.55, 0.58, 12.88], [1.55, 4.96, 14.67], [1.55, 3.07, 14.67], [0.0, 2.48, 15.57], [0.0, 0.58, 15.57], [3.1, 4.96, 17.36], [3.1, 3.07, 17.36], [1.55, 2.48, 18.25], [1.55, 0.58, 18.25], [1.55, 4.97, 20.05], [1.55, 3.07, 20.05], [0.0, 2.47, 20.93], [0.0, 0.58, 20.94], [0.0, 0.01, 22.75], [0.0, 3.09, 22.73], [1.55, 2.45, 23.57], [1.55, 0.61, 23.56], [1.55, 2.3, 33.71], [1.55, 0.64, 32.95], [-0.0, 1.42, 32.43], [1.55, 0.63, 31.2], [0.0, 1.41, 30.6], [1.55, 2.2, 30.02], [0.0, 1.44, 28.79], [1.55, 2.23, 28.23], [1.55, 0.55, 27.57], [1.55, 2.25, 26.45], [1.55, 0.57, 25.67], [0.0, 1.46, 25.22], [0.0, 4.79, 33.71], [0.0, 3.12, 32.95], [1.55, 3.9, 32.43], [0.0, 3.12, 31.2], [1.55, 3.9, 30.6], [0.0, 4.69, 30.02], [1.55, 3.93, 28.8], [0.0, 4.73, 28.19], [0.0, 3.02, 27.67], [0.0, 4.8, 26.32], [3.1, 3.08, 25.94], [1.55, 3.75, 25.12]], "largest_force_eV_per_A": 0.062}, "run_times": ["structure search with the learned potential PET-MAD and D3 (52 atoms): 148 s on 16 vCPUs (AMD EPYC).", "r²SCAN+rVV10 potentials and edges of a bulk crystal in our DFT code (4 atoms): 4 s on 16 vCPUs (AMD EPYC).", "HSE06 band edges of a bulk crystal in our DFT code (4 atoms): 8 s on 16 vCPUs (Intel Xeon).", "r²SCAN+rVV10 relaxation of a slab in our DFT code, 3 runs (24 to 52 atoms): 20 to 88 s each on 16 vCPUs (AMD EPYC).", "r²SCAN+rVV10 single point of a slab in our DFT code, 3 runs (24 to 52 atoms): 13 to 53 s each on 16 vCPUs (AMD EPYC)."]}